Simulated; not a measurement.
{"subject": "Segregation of Ti to the Σ9 (114)[1-10] symmetric tilt boundary of Rh (fcc)", "series": ["Guests at the Σ9 (114)[1-10] symmetric tilt boundary of Rh (fcc), in which the guest changes", "Ti at the grain boundaries of Rh (fcc), in which the boundary changes", "Ti at the Σ9 (114)[1-10] symmetric tilt boundary of fcc metals, in which the host changes"], "method": "Plane-wave PAW r²SCAN, at a cutoff of 450 eV, with no spin–orbit coupling, zero-point energy or entropy. The periodic cell has 216 sites and one guest for every 1.23 nm² of the boundary, 10.7 Å from its images. Its size is fixed, and its second boundary, whose atoms are held, is 12.3 Å away. The learned potential PET-MAD proposed forms at the boundary from 23 starts. r²SCAN relaxed 7 of those forms, mostly the likeliest to be lowest. The perfect crystal, in a cell of 108 sites, was searched likewise. The starts had the guest both on sites and in holes, and an atom that it replaces goes to the perfect crystal. A guest beside a vacancy wasn't tried, and a large one may lie lower there. Relaxations ran to 0.015 eV/Å, looser than the program's default, on 4 k-points with a Gaussian smearing of 0.25 eV. Each energy is a single point on 20 k-points, at a smearing of 0.15 eV, with a search for lower electronic states, extrapolated to no smearing. In those the program solves a few k-points and interpolates to the rest, which isn't its default, and the search's trials take a coarser mesh. The other cells' meshes are about as dense. The other methods are such single points on r²SCAN's lowest structures, scaled to their own volume of Rh: PBEsol (360 eV, lengths × 0.9943) and RPBE (360 eV, lengths × 1.0142). Neighbours are an element's atoms up to 1.25 times as far as its nearest. A segregation energy is a form's energy less that of the guest's lowest form in the perfect crystal, so a negative one means that the boundary binds it. Whether the guest would dissolve or precipitate isn't tested.", "known_errors": "In our tests on 14 cases in metals, twice the area moved the lowest segregation energy by 0.04 eV on average (6% of the mean size, and at most 0.20 eV), and the change in the work of separation by 0.05 eV on average (5% of the mean size, and at most 0.39 eV). Harder searches on other potentials found a form over 0.05 eV lower, in the bulk or at the boundary, in none of 40 random cases, and on the faces in 1 of 40.", "lab_check": "This sort missed its lab check, of segregation energies in metals. Differences between guests' enthalpies in one metal were off by 0.43 eV, or 139% of their measured size. The median of three of our higher-energy boundaries stood for a polycrystal. Ours is the lowest site's energy at 0 K, while a measurement is made hot, and averages over many sites.", "clean_boundary": {"method": "r²SCAN", "crystal": "fcc", "sigma": 9, "disorientation_deg": 38.94, "energy_J_m2": 1.258, "excess_volume_A": 0.16, "work_of_separation_J_m2": 4.35, "roomiest_hole_radius_A": 2.01, "roomiest_hole_radius_in_the_bulk_A": 1.9, "repeat_in_coincidence_cells": 1, "found_by": "A search of 1,774 trials on interatomic potentials, ranked by the learned PET-MAD, varied the grains' slide, the boundary's number of atoms and its repeat, at the crystal's composition. r²SCAN relaxed the lowest candidates, and this is the lowest of those that ended soundly, or the simplest that ties with it. Another form lies within 3% of its energy."}, "in_the_perfect_crystal": [{"form": "in place of Rh", "r²SCAN": {"site_without_the_guest": {"neighbours": "12 Rh at a mean 2.69 Å", "Voronoi_volume_A3": 13.7}, "guest_to_neighbours_A": {"Rh": [2.67, 2.68, 2.68, 2.68, 2.68, 2.68, 2.68, 2.68, 2.68, 2.68, 2.68, 2.68]}, "guest_Voronoi_volume_A3": 13.5, "largest_move_of_the_host_A": 0.03, "guest_Bader_charge_e": 1.55}}], "at_the_boundary": [{"form": "in place of Rh, 2.2 Å from the plane (the roomiest site)", "such_places_per_nm2": 6.53, "r²SCAN": {"site_without_the_guest": {"neighbours": "13 Rh at a mean 2.81 Å", "Voronoi_volume_A3": 15.2}, "guest_to_neighbours_A": {"Rh": [2.61, 2.61, 2.73, 2.76, 2.8, 2.8, 2.83, 2.83, 2.85, 2.85, 2.86, 2.86, 2.98]}, "guest_Voronoi_volume_A3": 15.0, "largest_move_of_the_host_A": 0.08, "guest_Bader_charge_e": 1.57, "segregation_energy_eV": -0.3}}, {"form": "in place of Rh, 1.1 Å from the plane", "such_places_per_nm2": 6.53, "r²SCAN": {"site_without_the_guest": {"neighbours": "12 Rh at a mean 2.72 Å", "Voronoi_volume_A3": 14.1}, "guest_to_neighbours_A": {"Rh": [2.55, 2.55, 2.57, 2.67, 2.67, 2.68, 2.69, 2.81, 2.81, 2.85, 2.86, 2.86]}, "guest_Voronoi_volume_A3": 14.0, "largest_move_of_the_host_A": 0.04, "guest_Bader_charge_e": 1.55, "segregation_energy_eV": -0.25}}, {"form": "in place of Rh, 3.4 Å from the plane", "such_places_per_nm2": 6.53, "r²SCAN": {"site_without_the_guest": {"neighbours": "12 Rh at a mean 2.69 Å", "Voronoi_volume_A3": 13.7}, "guest_to_neighbours_A": {"Rh": [2.64, 2.64, 2.65, 2.65, 2.66, 2.66, 2.68, 2.68, 2.71, 2.71, 2.71, 2.77]}, "guest_Voronoi_volume_A3": 13.6, "largest_move_of_the_host_A": 0.04, "guest_Bader_charge_e": 1.55, "segregation_energy_eV": -0.1}}, {"form": "in place of Rh, on the plane", "such_places_per_nm2": 6.53, "r²SCAN": {"site_without_the_guest": {"neighbours": "12 Rh at a mean 2.71 Å", "Voronoi_volume_A3": 14.0}, "guest_to_neighbours_A": {"Rh": [2.55, 2.55, 2.59, 2.59, 2.67, 2.68, 2.7, 2.7, 2.8, 2.8, 2.84, 2.84]}, "guest_Voronoi_volume_A3": 13.7, "largest_move_of_the_host_A": 0.05, "guest_Bader_charge_e": 1.55, "segregation_energy_eV": -0.05}}, {"form": "in place of Rh, 0.7 Å from the plane", "such_places_per_nm2": 6.53, "r²SCAN": {"site_without_the_guest": {"neighbours": "11 Rh at a mean 2.67 Å", "Voronoi_volume_A3": 13.9}, "guest_to_neighbours_A": {"Rh": [2.55, 2.55, 2.59, 2.61, 2.62, 2.62, 2.68, 2.68, 2.7, 2.7, 2.92]}, "guest_Voronoi_volume_A3": 13.8, "largest_move_of_the_host_A": 0.06, "guest_Bader_charge_e": 1.53, "segregation_energy_eV": -0.03}}, {"form": "in place of Rh, 2.2 Å from the plane", "such_places_per_nm2": 6.53, "r²SCAN": {"site_without_the_guest": {"neighbours": "11 Rh at a mean 2.65 Å", "Voronoi_volume_A3": 13.7}, "guest_to_neighbours_A": {"Rh": [2.56, 2.57, 2.62, 2.63, 2.63, 2.64, 2.64, 2.67, 2.67, 2.69, 2.69]}, "guest_Voronoi_volume_A3": 13.6, "largest_move_of_the_host_A": 0.03, "guest_Bader_charge_e": 1.54, "segregation_energy_eV": -0.02}}, {"form": "in place of Rh, 3.2 Å from the plane (the tightest site)", "such_places_per_nm2": 6.53, "r²SCAN": {"site_without_the_guest": {"neighbours": "11 Rh at a mean 2.64 Å", "Voronoi_volume_A3": 13.6}, "guest_to_neighbours_A": {"Rh": [2.52, 2.59, 2.61, 2.61, 2.62, 2.62, 2.63, 2.63, 2.69, 2.7, 2.7]}, "guest_Voronoi_volume_A3": 13.5, "largest_move_of_the_host_A": 0.05, "guest_Bader_charge_e": 1.53, "segregation_energy_eV": 0.18}}], "lowest_form": {"segregation_energy_eV": {"r²SCAN": -0.3, "PBEsol": -0.33, "RPBE": -0.28}, "agreement": "The methods agree on the sign. In r²SCAN, PBEsol and RPBE the boundary binds the guest. They span 0.05 eV, or 15% of the largest."}, "cohesion": {"method": "The cell is parted at the weakest cut that was found for the clean boundary (others may be as weak) by 13 Å of vacuum, with a dipole correction, and relaxed. The change in the work of separation is the guest's energy on the faces less that in its lowest form at the boundary (Rice and Wang's measure), so a positive one strengthens it and a negative one embrittles it. This is ideal brittle parting, with no plasticity, and it matters only as far as the guest gathers there. r²SCAN relaxed 3 of the potential's forms on the faces.", "lab_check": "This sort passed its lab check, of the sign of a guest's effect on cohesion in metals. Most of those measurements are loose, and the size of the change is unchecked.", "doubts": ["Some of these results are doubtful; see the notes after them."], "with_the_guest_in_its_lowest_form_on_or_just_under_either_face": {"form": "in place of Rh, 2.0 Å beneath the outermost plane of a face", "r²SCAN": {"site_without_the_guest": {"neighbours": "12 Rh at a mean 2.68 Å", "Voronoi_volume_A3": 13.6}, "guest_to_neighbours_A": {"Rh": [2.47, 2.47, 2.67, 2.68, 2.68, 2.69, 2.71, 2.71, 2.72, 2.72, 2.77, 2.78]}, "guest_Voronoi_volume_A3": 13.4, "largest_move_of_the_host_A": 0.04, "guest_Bader_charge_e": 1.57, "change_in_work_function_eV": -0.04, "segregation_energy_eV": -0.57}, "change_in_work_of_separation_eV_per_guest": {"r²SCAN": -0.27, "PBEsol": -0.23, "RPBE": -0.25}, "at_this_coverage": {"r²SCAN": {"J_m2": -0.04, "percent_of_the_clean_work": -0.8}}, "agreement": "The methods agree on the sign. In r²SCAN, PBEsol and RPBE it lowers the work of separation of the boundary. They span 0.04 eV, or 15% of the largest."}, "with_the_guest_left_where_that_cut_finds_it": "That cut misses the guest, which stays 3.3 Å under a face.", "notes_on_the_results": {"doubts": ["In r²SCAN, on the faces, the cell without the guest is magnetic, which may be an artefact.", "So its faces are metastable, and the value of a guest that disturbs them is unsure by up to about 0.5 eV."]}}, "structure": {"about": "The lowest form at the boundary, relaxed in r²SCAN, in Å, from the guest outwards. The boundary is normal to z.", "cell": [[10.75, 0.0, 0.0], [5.375, 11.402, 0.0], [0.0, 0.0, 24.504]], "atoms": "Ti 0.00 0.00 0.00; Rh -2.61 -0.01 0.00; Rh 2.61 -0.01 0.00; Rh 0.00 -2.48 -1.15; Rh 0.00 2.72 0.46; Rh 1.34 1.84 -1.63; Rh -1.34 1.84 -1.63; Rh 1.35 -2.22 1.14; Rh -1.35 -2.22 1.14; Rh -1.34 -0.61 -2.44; Rh 1.34 -0.61 -2.44; Rh 1.34 1.29 2.17; Rh -1.34 1.29 2.17; Rh 0.00 -0.86 2.85; Rh 2.68 -2.50 -1.15; Rh -2.68 -2.50 -1.15; Rh 2.68 2.73 0.48; Rh -2.68 2.73 0.48; Rh 2.69 -0.86 2.87; Rh -2.69 -0.86 2.87; Rh 0.00 1.26 -3.90; Rh 0.00 1.19 4.46; Rh -1.34 -4.51 -0.02; Rh 1.34 -4.51 -0.02; Rh 4.03 1.85 -1.63; Rh -4.03 1.85 -1.63; Rh 4.03 -2.22 1.15; Rh -4.03 -2.22 1.15; Rh -4.03 -0.61 -2.44; Rh 4.03 -0.61 -2.44; Rh 4.03 1.29 2.16; Rh -4.03 1.29 2.16; Rh 1.34 4.45 -0.99; Rh -1.35 4.45 -0.99; Rh 0.00 3.48 3.29; Rh 1.34 -3.11 -3.40; Rh -1.34 -3.11 -3.40; Rh 0.00 3.73 -3.11; Rh 0.00 -1.21 -4.71; Rh 2.69 1.26 -3.91; Rh -2.69 1.26 -3.91; Rh 0.00 -4.44 2.28; Rh 1.34 -2.95 3.93; Rh -1.35 -2.95 3.93; Rh 1.34 4.82 1.55; Rh -1.35 4.82 1.55; Rh 2.69 1.20 4.46; Rh -2.69 1.20 4.46; Rh -5.37 -0.01 0.00; Rh 2.69 3.51 3.31; Rh -2.69 3.51 3.31; Rh 0.00 -5.07 -2.24; Rh 0.00 -1.24 5.42; Rh -2.70 -1.21 -4.73; Rh 2.70 -1.21 -4.73; Rh 2.69 3.75 -3.13; Rh -2.70 3.75 -3.13; Rh 2.69 -4.46 2.30; Rh -2.70 -4.46 2.30; Rh -5.38 -2.50 -1.15; Rh 5.37 2.72 0.48; Rh -4.03 -4.51 -0.02; Rh 4.03 4.45 -0.99; Rh -4.03 -3.11 -3.41; Rh 2.68 -5.05 -2.23; Rh -2.68 -5.05 -2.23; Rh -5.38 -0.86 2.86; Rh 2.69 -1.24 5.41; Rh -2.69 -1.24 5.41; Rh -4.03 -2.95 3.93; Rh 1.34 0.68 -6.19; Rh -1.34 0.68 -6.19; Rh 1.34 3.14 -5.39; Rh -1.34 3.14 -5.39; Rh 4.03 4.82 1.55; Rh 1.34 3.20 5.59; Rh -1.34 3.20 5.59; Rh 5.37 1.26 -3.91; Rh 0.00 -3.82 -5.59; Rh 1.34 0.65 6.66; Rh -1.34 0.65 6.66; Rh 5.37 1.20 4.46; Rh 0.00 -3.85 6.05; Rh 5.37 3.50 3.30; Rh 1.34 -1.93 -6.84; Rh -1.34 -1.93 -6.84; Rh -5.37 -1.21 -4.71; Rh 5.37 3.74 -3.12; Rh 2.69 -3.82 -5.59; Rh -2.69 -3.82 -5.59; Rh 1.34 5.64 -4.41; Rh -1.34 5.64 -4.41; Rh -5.38 -4.44 2.28; Rh -1.34 -5.70 4.45; Rh 1.34 -5.70 4.45; Rh 4.03 0.68 -6.20; Rh -4.03 0.69 -6.20; Rh 4.03 3.14 -5.39; Rh 4.03 3.20 5.60; Rh -2.69 -3.84 6.06; Rh 2.69 -3.84 6.06; Rh -5.38 -5.05 -2.22; Rh -5.38 -1.24 5.41; Rh 4.03 0.65 6.66; Rh -4.03 0.66 6.66; Rh 1.34 -1.96 7.54; Rh -1.35 -1.96 7.54; Rh -6.72 -4.51 -0.02; Rh 6.72 4.45 -0.99; Rh -6.72 -3.11 -3.41; Rh 4.03 -1.92 -6.84; Rh -4.03 -1.92 -6.84; Rh 0.00 2.54 -7.81; Rh 4.03 5.64 -4.42; Rh 0.00 2.60 7.84; Rh -4.03 -5.70 4.45; Rh 0.00 -0.21 -8.31; Rh -6.72 -2.95 3.93; Rh 0.00 5.04 -6.66; Rh 6.71 4.82 1.55; Rh 0.00 5.10 6.86; Rh 2.69 2.54 -7.81; Rh -2.69 2.54 -7.81; Rh -5.38 -3.82 -5.59; Rh 2.69 2.60 7.84; Rh -2.69 2.60 7.84; Rh 2.69 -0.21 -8.31; Rh -2.69 -0.21 -8.31; Rh 4.03 -1.96 7.54; Rh -4.03 -1.96 7.54; Rh 2.69 5.04 -6.67; Rh -2.69 5.04 -6.67; Rh 0.00 -0.06 8.84; Rh -5.37 -3.84 6.05; Rh 2.68 5.10 6.87; Rh -2.69 5.10 6.87; Rh 1.34 -4.36 -7.80; Rh -1.35 -4.36 -7.80; Rh 6.72 3.14 -5.39; Rh 2.69 -0.06 8.84; Rh -2.69 -0.06 8.84; Rh 6.72 3.20 5.60; Rh 1.34 -4.43 8.34; Rh -1.34 -4.43 8.34; Rh 1.34 -2.30 -9.38; Rh -1.34 -2.30 -9.38; Rh -4.03 -4.36 -7.80; Rh 6.72 5.64 -4.42; Rh 5.37 2.54 -7.82; Rh 5.37 2.60 7.85; Rh -6.72 -5.70 4.45; Rh -5.38 -0.21 -8.31; Rh 5.37 5.04 -6.67; Rh 5.37 5.10 6.87; Rh 0.00 -2.56 9.81; Rh 1.34 1.26 -9.97; Rh -1.34 1.26 -9.97; Rh 1.34 4.75 -8.96; Rh -1.34 4.75 -8.96; Rh -4.03 -4.43 8.34; Rh 1.34 4.50 9.14; Rh -1.34 4.50 9.14; Rh 1.34 1.88 10.02; Rh -1.34 1.88 10.02; Rh -5.38 -0.06 8.84; Rh 4.03 -2.30 -9.38; Rh -4.03 -2.30 -9.38; Rh 2.69 -2.56 9.81; Rh -2.69 -2.56 9.81; Rh 4.03 1.26 -9.97; Rh -4.03 1.26 -9.97; Rh 4.03 4.75 -8.96; Rh 4.03 4.50 9.14; Rh 4.03 1.88 10.03; Rh -4.03 1.88 10.03; Rh 0.00 -4.44 -10.10; Rh 0.00 -0.95 -11.12; Rh -6.72 -4.36 -7.80; Rh 1.34 -0.66 11.09; Rh -1.34 -0.66 11.09; Rh 0.00 3.40 -10.70; Rh 2.69 -4.44 -10.10; Rh -2.69 -4.44 -10.10; Rh -5.37 -2.56 9.81; Rh 2.69 -0.95 -11.12; Rh -2.69 -0.95 -11.12; Rh 2.69 3.40 -10.70; Rh -2.69 3.40 -10.70; Rh -6.72 -4.43 8.34; Rh 0.00 -5.02 10.62; Rh 4.03 -0.66 11.09; Rh -4.03 -0.66 11.09; Rh 0.00 3.78 11.27; Rh 2.69 -5.02 10.62; Rh -2.69 -5.02 10.62; Rh 6.72 4.75 -8.96; Rh 2.69 3.78 11.27; Rh -2.69 3.78 11.27; Rh 6.72 4.50 9.14; Rh -5.37 -4.44 -10.10; Rh 0.00 1.34 12.23; Rh -5.38 -0.95 -11.12; Rh 5.37 3.40 -10.70; Rh 2.69 1.34 12.23; Rh -2.69 1.34 12.23; Rh -1.35 -3.16 12.24; Rh 1.34 -3.16 12.24; Rh -5.38 -5.02 10.62; Rh 5.37 3.78 11.27; Rh 1.34 5.49 -11.77; Rh -1.34 5.49 -11.77; Rh -4.03 -3.16 12.24; Rh 5.37 1.34 12.23; Rh 4.03 5.49 -11.77; Rh -6.72 -3.16 12.24; Rh 6.72 5.49 -11.77"}, "run_times": ["relaxations with the learned potential PET-MAD, which propose the guest's sites, 3 runs (108 to 216 atoms): 91 to 322 s each on 16 vCPUs (AMD EPYC, Intel Xeon).", "r²SCAN relaxation, 4 runs (108 to 109 atoms): 90 to 241 s each on 8 vCPUs (AMD EPYC).", "r²SCAN single point, with a search for lower electronic states, in the DFT code, 3 runs (108 to 216 atoms): 33 to 295 s each on one H200.", "PBEsol stresses of the perfect crystal, for its lattice, in the DFT code (1 atoms): 6 s on 16 vCPUs (AMD EPYC).", "PBEsol single point, with a search for lower electronic states, in the DFT code, 2 runs (108 atoms): 144 to 244 s each on 8 vCPUs (AMD EPYC).", "RPBE stresses of the perfect crystal, for its lattice, in the DFT code (1 atoms): 5 s on 16 vCPUs (AMD EPYC).", "RPBE single point, with a search for lower electronic states, in the DFT code, 2 runs (108 atoms): 247 to 356 s each on 8 vCPUs (AMD EPYC).", "r²SCAN relaxation, 9 runs (216 atoms): 330 to 1,031 s each on 16 vCPUs (AMD EPYC, Intel Xeon).", "r²SCAN single point, with a search for lower electronic states, in the DFT code, 5 runs (216 atoms): 1,462 to 4,213 s each on 32 vCPUs (Intel Xeon).", "r²SCAN single point, with a search for lower electronic states, in the DFT code, 6 runs (216 atoms): 84 to 357 s each on one H100.", "PBEsol single point, with a search for lower electronic states, in the DFT code, 3 runs (216 atoms): 38 to 53 s each on one H100.", "PBEsol single point, with a search for lower electronic states, in the DFT code, 2 runs (216 atoms): 39 to 53 s each on one H200.", "RPBE single point, with a search for lower electronic states, in the DFT code, 2 runs (216 atoms): 40 to 66 s each on one H100.", "RPBE single point, with a search for lower electronic states, in the DFT code, 2 runs (216 atoms): 44 to 57 s each on one H200.", "r²SCAN relaxation (216 atoms): 58 s on one H200.", "r²SCAN relaxation, 4 runs (216 atoms): 49 to 91 s each on one H100.", "RPBE single point, with a search for lower electronic states, in the DFT code (216 atoms): 803 s on 60 vCPUs (AMD EPYC)."]}